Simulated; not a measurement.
{"formula": "Fr2NaCuF6", "space_group": "Fm-3m", "property": "altermagnetism and spin splitting", "method": {"name": "r²SCAN", "program": "dft", "known_error": "Its classing of a given order agreed with a second analysis for all 137 antiferromagnets in our tests, so it is as sure as the calculated order and structure."}, "notes": ["These values belong to the calculated collinear order, which may well not be the real one, and another order would have others.", "The values leave out spin–orbit coupling.", "The remaining notes are on the crystal's structure and ground state.", "Nearly all the compounds of Fr from which the hull is built are copies of like elements' compounds, so a missing competing phase is likelier than usual.", "With spin–orbit coupling a gap in r²SCAN is usually too narrow, so it needn't be nearer the real one than the gap without.", "r²SCAN can choose the wrong magnetic order, or give one to a crystal that really has none."], "caution": "The crystal's structure or ground state is in some doubt; see the notes after the results.", "structure": {"cell": {"a": 8.812}, "sites": [["Fr", "8c", 0.25, 0.25, 0.25], ["Na", "4a", 0, 0, 0], ["Cu", "4b", 0.5, 0.5, 0.5], ["F", "24e", 0.282, 0, 0]], "relaxed_in": "r²SCAN", "starting_structure": "a guess, made by putting other elements into another crystal's structure, with its cell estimated from like compounds, by learned potentials and a fit to DFT's volumes"}, "values": {"is_altermagnet": false, "largest_spin_moment_within_a_sphere_μB": 1.21}, "ground_state": {"method": "r²SCAN", "program": "dft", "energy_above_hull_meV_per_atom": 0, "magnetic_order": "antiferromagnetic"}, "notes_on_the_results": {"notes": ["In the calculated order, spins are opposed in 2/3 of the Cu–Cu pairs at 6.23 Å and in none at 8.81 Å. The real crystal's pattern can be another.", "It isn't an altermagnet, since a translation takes one spin's atoms to the other's, which makes the two spins' bands the same at every k-point. None of the orders that were searched is one.", "The remaining notes are on the crystal's structure and ground state.", "Without a U, the gap in r²SCAN of a compound with moments on an open d shell can be several times too narrow."]}}